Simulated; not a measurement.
{"material": "Fm-3m NdTe(100) on F-43m ZnS(110)", "family": "metals on semiconductors and insulators", "design": {"substrate": "ZnS", "film": "NdTe", "fit": 1}, "method": "One abrupt interface between two stoichiometric slabs in vacuum, at 0 K, with the film strained to the substrate. Indices are on the axes of each space group's standard setting. Each crystal was relaxed beforehand in r²SCAN+rVV10 in VASP. The learned potential PET-MAD ranked its faces and endings, and with D3 chose the arrangement, and but for magnetic metals and some other magnets set the film's thinning and inner displacements and each slab's far face, which DFT holds as they are. r²SCAN+rVV10 in our DFT code (PAW, 480 eV, dipole correction) relaxed up to 6 Å on each side of the interface, and the same atoms of each slab alone, for up to three pairs of endings. The values are those of the pair with the highest work of separation less the cost of its two cuts, which is the potential's less what the bare slabs gain in DFT. Band edges are those of the unstrained bulk crystals in HSE06, plus any spin–orbit shift from r²SCAN in VASP, lined up by the atoms' potentials in each slab's middle, and followed to the interface along any field there.", "check_against_measurements": {"summary": "The barriers were compared with published measurements on 249 pairs, whatever face was measured and with a pair's two barriers related by its measured gap, and were 0.45 eV off for electrons and 0.53 for holes (root mean square), with the largest misses on wide gaps. Their differences between two substrates under one metal beat predicting none, though for electrons only narrowly without the gaps of over 5 eV, but those between two metals on one substrate didn't: they were 0.44 eV off against 0.38, though 70% of those measured at 0.2 eV or more had the right sign. The works were compared with those of 62 pairs, mostly from liquid drops on ceramics or glass and then raised by 28% (the median by which the solid metals' calculated surface energies exceed their liquids' measured surface tensions), and were 0.76 J/m² too high on average, most of all on nitrides, SiC and diamond, and their differences were worse than predicting none (1.04 against 0.54 J/m²). The dipole is unchecked. Where two metals' barriers were calculated to differ by 0.65 eV or more, the measured difference was typically a third of that, so a ranking of metals is the calculation's, and may not hold in real contacts. The 25 electron barriers that were calculated at 0.6 eV or less, with 1.5 eV or more for holes, were 0.5 eV too low on average. About a fifth of the library was added after this comparison: most of its magnets, ordered alloys and semimetals, every crystal of over 24 atoms, and those with Pr, Nd or a noble gas. Eleven electron barriers with those metals, seven of them Cr's, were then 0.77 eV off, or 0.43 without Cr on BN, which was 2.2 eV too low. Three more were stopped unfinished.", "properties": {"electron barrier": {"bar": "missed, with an error in a change of substrate of 0.63 eV, against a bar of 0.40 and 1.31 for predicting no change", "least_change_taken_as_resolved": "0.65 eV"}, "hole barrier": {"bar": "missed, with an error in a change of substrate of 0.80 eV, against a bar of 0.40 and 1.71 for predicting no change", "least_change_taken_as_resolved": "0.8 eV"}}, "failed": {"a barrier's change between two metals on one substrate": "an error of 0.44 eV, against a bar of 0.40 and 0.38 for predicting no change", "work of separation": "an error in a change of 1.04 J/m², against a bar of 0.45 and 0.54 for predicting no change"}}, "known_limit": "Against measurements of liquid metals on crystals with a gap, this method's works of separation did worse than predicting no change. They are those of ideal, clean faces, and can be many times the measured ones, above all on diamond, SiC and nitrides. Our DFT code often warns that a k-mesh, which is shifted off Γ, lacks the crystal's symmetry. For 107 bulk crystals with that warning, the HSE06 gaps were within 0.1 eV of VASP's. Its effect on the slabs is untested.", "warnings": ["The 4f electrons of Nd are held in the core, as for a trivalent atom, by pslibrary's PAW files with an added f projector that was set by agreement with VASP.", "Nothing tests how far the two crystals would react in time, or whether this interface could be grown. Other faces, endings or oxygen contents can give very different values."], "substrate": {"formula": "ZnS", "space_group": "F-43m", "lattice_lengths_A": [5.37, 5.37, 5.37], "face": "(110)", "cells_in_the_ending": 1, "outer_planes_before_relaxing": "ZnS, ZnS at 1.9 Å", "on_the_relaxed_bare_face": "each element's outermost atom lies at a depth of 0.0 Å for S and 0.6 Å for Zn", "hse06_gap_eV": 3.4, "r2scan_rvv10_gap_without_spin_orbit_coupling_eV": 2.7, "spin_orbit_coupling_included": true, "bare_ionisation_energy_eV": 6.79, "bare_electron_affinity_eV": 3.39}, "film": {"formula": "NdTe", "space_group": "Fm-3m", "lattice_lengths_A": [6.339, 6.339, 6.339], "face": "(100)", "cells_in_the_ending": 1, "outer_planes_before_relaxing": "NdTe, NdTe at 3.2 Å", "on_the_relaxed_bare_face": "each element's outermost atom lies at a depth of 0.0 Å for Te and 0.5 Å for Nd", "note": "The lattice lengths are the unstrained crystal's, and the bare levels the strained film's.", "bare_work_function_eV": 3.04}, "fit": "6 cells of NdTe(100) on 6 of ZnS(110), with [011] along [1-1-1], in 122.4 Å² and 168 atoms; the film is strained by +3.8% and −2.2% in the plane and +0.0% along its normal", "values": {"electron_barrier_eV": 1.06, "hole_barrier_eV": 2.34, "work_of_separation_J_per_m2": 0.6, "shortest_distance_across_A": 2.7, "interface_dipole_eV": -1.41}, "standard_errors": {}, "definitions": {"electron_barrier_eV": "The substrate's conduction edge less the Fermi level.", "hole_barrier_eV": "The Fermi level less the substrate's valence edge.", "work_of_separation_J_per_m2": "The energy to part the interface into two relaxed slabs, with the film still strained.", "shortest_distance_across_A": "The shortest distance between an atom of the substrate and one of the film.", "interface_dipole_eV": "How far joining raises the film's levels against the substrate's, from where a common vacuum level puts them."}, "search": ["the learned potential PET-MAD, with D3's dispersion, relaxed 32 placings, and has a work of separation of 0.59 J/m² for this one", "ZnS ends, before relaxing and in one cell of its face, in ZnS, ZnS at 1.9 Å", "NdTe ends, before relaxing and in one cell of its face, in NdTe, NdTe at 3.2 Å", "the potential has no spin, and was given La in place of Nd"], "other_endings": [], "bonding": "shortest distance across 2.70 Å (Nd–S, the film's atom first); contacts within 1.17 times their covalent radii and 0.7 Å of both atoms' shortest: Nd–S 4.9 per nm² at 2.70–3.21 Å, Nd–Zn 4.9 per nm² at 2.94–3.32 Å", "structure": {"cell_A": [[7.595, 5.37, 0.0], [-7.595, 10.741, 0.0], [0.0, 0.0, 44.8]], "symbols": "Zn S Zn S Zn S Zn S Zn S Zn S Zn S Zn S Zn S Zn S Zn S Zn S Zn S Zn S Zn S Zn S Zn S Zn S Zn S Zn S Zn S Zn S Zn S Zn S Zn S Zn S Zn S Zn S Zn S Zn S Zn S Zn S Zn S Zn S Zn S Zn S Zn S Zn S Zn S Zn S Zn S Zn S Zn S Zn S Zn S Zn S Zn S Zn S Zn S Zn S Zn S Zn S Zn S Zn S Zn S Zn S Zn S Zn S Zn S Zn S Nd Te Nd Te Nd Te Nd Te Nd Te Nd Te Nd Te Nd Te Nd Te Nd Te Nd Te Nd Te Nd Te Nd Te Nd Te Nd Te Nd Te Nd Te Nd Te Nd Te Nd Te Nd Te Nd Te Nd Te", "substrate_atoms": 120, "positions_from_the_learned_potential_A": [[-1.9, 8.44, 7.78], [-0.0, 9.49, 7.22], [3.8, 10.74, 9.16], [-1.9, 6.71, 9.26], [-1.9, 8.07, 11.16], [-3.8, 9.42, 11.12], [-0.0, 10.74, 13.04], [-1.9, 6.71, 13.04], [-1.9, 8.06, 14.93], [-0.0, 9.4, 14.93], [3.8, 10.74, 16.83], [-1.9, 6.71, 16.83], [-1.9, 8.06, 18.73], [-3.8, 9.4, 18.73], [-3.79, 5.37, 20.62], [-1.91, 6.71, 20.62], [-1.98, 8.02, 22.52], [-3.81, 9.41, 22.58], [-3.47, 5.1, 24.78], [-1.8, 6.8, 24.45], [-1.9, 13.81, 7.78], [-0.0, 14.86, 7.22], [-3.8, 10.74, 9.16], [-1.9, 12.08, 9.26], [-1.9, 13.44, 11.16], [3.8, 4.05, 11.12], [-0.0, 16.11, 13.04], [-1.9, 12.08, 13.04], [-1.9, 13.43, 14.93], [-0.0, 14.77, 14.93], [-3.8, 10.74, 16.83], [-1.9, 12.08, 16.83], [-1.9, 13.43, 18.73], [3.8, 4.03, 18.73], [-3.8, 10.7, 20.65], [-1.93, 12.11, 20.66], [-1.9, 13.46, 22.57], [3.77, 4.05, 22.53], [-3.78, 10.38, 24.83], [-1.85, 12.15, 24.48], [1.9, 3.07, 7.78], [3.8, 4.12, 7.22], [0.0, 16.11, 9.16], [-5.7, 12.08, 9.26], [1.9, 2.7, 11.16], [0.0, 4.05, 11.12], [3.8, 5.37, 13.04], [-5.7, 12.08, 13.04], [1.9, 2.69, 14.93], [3.8, 4.03, 14.93], [0.0, 0.0, 16.83], [1.9, 1.34, 16.83], [1.9, 2.69, 18.73], [0.0, 4.03, 18.73], [-7.57, 10.74, 20.61], [-5.68, 12.08, 20.64], [1.86, 2.71, 22.5], [-0.01, 4.04, 22.51], [0.03, 0.3, 24.02], [1.88, 1.5, 24.48], [1.9, 8.44, 7.78], [3.8, 9.49, 7.22], [0.0, 5.37, 9.16], [1.9, 6.71, 9.26], [1.9, 8.07, 11.16], [0.0, 9.42, 11.12], [3.8, 10.74, 13.04], [1.9, 6.71, 13.04], [1.9, 8.06, 14.93], [3.8, 9.4, 14.93], [-0.0, 5.37, 16.83], [1.9, 6.71, 16.83], [1.9, 8.06, 18.73], [-0.0, 9.4, 18.73], [-0.01, 5.39, 20.61], [1.91, 6.72, 20.65], [1.95, 8.12, 22.51], [-0.04, 9.31, 22.35], [-0.03, 4.92, 24.72], [1.91, 7.02, 24.54], [-5.7, 8.44, 7.78], [-3.8, 9.49, 7.22], [0.0, 10.74, 9.16], [1.9, 12.08, 9.26], [-5.7, 8.07, 11.16], [0.0, 14.79, 11.12], [-3.8, 10.74, 13.04], [1.9, 12.08, 13.04], [1.9, 13.43, 14.93], [-3.8, 9.4, 14.93], [-0.0, 10.74, 16.83], [1.9, 12.08, 16.83], [1.9, 13.43, 18.73], [0.0, 14.77, 18.73], [-0.01, 10.79, 20.55], [1.9, 12.09, 20.66], [-5.63, 7.98, 22.62], [0.05, 14.74, 22.52], [-0.06, 11.0, 23.76], [1.78, 12.01, 24.56], [-1.9, 3.07, 7.78], [-0.0, 4.12, 7.22], [3.8, 5.37, 9.16], [5.7, 6.71, 9.26], [-1.9, 2.7, 11.16], [3.8, 9.42, 11.12], [-0.0, 5.37, 13.04], [5.7, 6.71, 13.04], [5.7, 8.06, 14.93], [-0.0, 4.03, 14.93], [3.8, 5.37, 16.83], [5.7, 6.71, 16.83], [5.7, 8.06, 18.73], [3.8, 9.4, 18.73], [3.8, 5.39, 20.58], [5.71, 6.71, 20.68], [-1.91, 2.73, 22.56], [3.84, 9.46, 22.56], [3.69, 5.81, 23.93], [5.67, 6.64, 24.66], [-0.73, 9.4, 37.16], [-3.89, 9.85, 37.58], [-3.89, 9.84, 34.23], [-0.72, 9.4, 34.07], [-0.7, 9.42, 30.91], [-3.87, 9.84, 30.99], [-3.85, 9.78, 27.8], [-0.63, 9.42, 27.57], [1.8, 5.82, 37.16], [-1.36, 6.27, 37.58], [-1.36, 6.26, 34.23], [1.81, 5.82, 34.07], [1.81, 5.8, 30.96], [-1.35, 6.28, 30.81], [-1.46, 6.16, 27.08], [1.85, 5.79, 27.81], [-3.26, 12.98, 37.16], [1.17, 2.69, 37.58], [1.18, 2.68, 34.23], [-3.26, 12.98, 34.07], [-3.25, 12.97, 30.94], [1.17, 2.67, 30.81], [1.06, 2.77, 26.87], [-3.31, 13.02, 27.7], [-4.53, 6.72, 37.16], [-0.1, 12.53, 37.58], [-0.09, 12.53, 34.23], [-4.52, 6.71, 34.07], [-4.53, 6.7, 30.97], [-0.1, 12.53, 30.83], [-0.1, 12.54, 26.73], [-4.6, 6.65, 27.82], [-1.99, 3.14, 37.16], [2.44, 8.95, 37.58], [2.44, 8.95, 34.23], [-1.99, 3.13, 34.07], [-1.98, 3.14, 30.98], [2.44, 8.93, 30.83], [2.51, 8.87, 26.82], [-2.02, 3.12, 27.85], [-7.06, 10.3, 37.16], [4.97, 5.37, 37.58], [4.97, 5.37, 34.23], [-7.05, 10.29, 34.07], [-7.04, 10.28, 30.93], [4.99, 5.37, 30.86], [5.01, 5.43, 27.57], [-7.04, 10.26, 27.61]], "relaxed_positions_A": [[-1.9, 8.44, 7.78], [-0.0, 9.49, 7.22], [3.8, 10.74, 9.16], [-1.9, 6.71, 9.26], [-1.9, 8.07, 11.16], [-3.8, 9.42, 11.12], [0.0, 10.74, 13.04], [-1.9, 6.71, 13.04], [-1.9, 8.06, 14.93], [0.0, 9.4, 14.93], [3.8, 10.74, 16.83], [-1.9, 6.71, 16.83], [-1.9, 8.06, 18.73], [-3.8, 9.4, 18.73], [-3.79, 5.36, 20.64], [-1.92, 6.72, 20.62], [-1.99, 8.01, 22.57], [-3.81, 9.42, 22.62], [-3.61, 5.13, 24.76], [-1.82, 6.68, 24.44], [-1.9, 13.81, 7.78], [-0.0, 14.86, 7.22], [-3.8, 10.74, 9.16], [-1.9, 12.08, 9.26], [-1.9, 13.44, 11.16], [3.8, 4.05, 11.12], [0.0, 16.11, 13.04], [-1.9, 12.08, 13.04], [-1.9, 13.43, 14.93], [0.0, 14.77, 14.93], [-3.8, 10.74, 16.83], [-1.9, 12.08, 16.83], [-1.9, 13.43, 18.73], [3.8, 4.03, 18.73], [-3.79, 10.7, 20.68], [-1.92, 12.12, 20.66], [-1.89, 13.46, 22.6], [3.78, 4.04, 22.53], [-3.81, 10.47, 24.84], [-1.82, 12.14, 24.5], [1.9, 3.07, 7.78], [3.8, 4.12, 7.22], [0.0, 16.11, 9.16], [-5.7, 12.08, 9.26], [1.9, 2.7, 11.16], [0.0, 4.05, 11.12], [3.8, 5.37, 13.04], [-5.7, 12.08, 13.04], [1.9, 2.69, 14.93], [3.8, 4.03, 14.93], [0.0, 0.0, 16.83], [1.9, 1.34, 16.83], [1.9, 2.69, 18.73], [0.0, 4.03, 18.73], [-7.58, 10.75, 20.62], [-5.68, 12.08, 20.64], [1.85, 2.7, 22.52], [-0.01, 4.04, 22.54], [0.02, 0.3, 24.11], [1.88, 1.52, 24.51], [1.9, 8.44, 7.78], [3.8, 9.49, 7.22], [0.0, 5.37, 9.16], [1.9, 6.71, 9.26], [1.9, 8.07, 11.16], [0.0, 9.42, 11.12], [3.8, 10.74, 13.04], [1.9, 6.71, 13.04], [1.9, 8.06, 14.93], [3.8, 9.4, 14.93], [0.0, 5.37, 16.83], [1.9, 6.71, 16.83], [1.9, 8.06, 18.73], [0.0, 9.4, 18.73], [-0.02, 5.38, 20.64], [1.9, 6.71, 20.63], [1.94, 8.1, 22.51], [-0.04, 9.3, 22.36], [0.05, 5.01, 24.7], [1.88, 7.0, 24.53], [-5.7, 8.44, 7.78], [-3.8, 9.49, 7.22], [0.0, 10.74, 9.16], [1.9, 12.08, 9.26], [-5.7, 8.07, 11.16], [0.0, 14.79, 11.12], [-3.8, 10.74, 13.04], [1.9, 12.08, 13.04], [1.9, 13.43, 14.93], [-3.8, 9.4, 14.93], [0.0, 10.74, 16.83], [1.9, 12.08, 16.83], [1.9, 13.43, 18.73], [0.0, 14.77, 18.73], [-0.02, 10.79, 20.56], [1.9, 12.1, 20.66], [-5.64, 8.02, 22.63], [0.04, 14.78, 22.54], [-0.05, 10.98, 23.78], [1.78, 12.02, 24.54], [-1.9, 3.07, 7.78], [-0.0, 4.12, 7.22], [3.8, 5.37, 9.16], [5.7, 6.71, 9.26], [-1.9, 2.7, 11.16], [3.8, 9.42, 11.12], [0.0, 5.37, 13.04], [5.7, 6.71, 13.04], [5.7, 8.06, 14.93], [0.0, 4.03, 14.93], [3.8, 5.37, 16.83], [5.7, 6.71, 16.83], [5.7, 8.06, 18.73], [3.8, 9.4, 18.73], [3.8, 5.38, 20.6], [5.7, 6.73, 20.68], [-1.92, 2.73, 22.6], [3.81, 9.46, 22.56], [3.66, 5.78, 23.96], [5.64, 6.64, 24.66], [-0.72, 9.41, 36.94], [-3.88, 9.86, 37.37], [-3.88, 9.86, 34.01], [-0.71, 9.41, 33.86], [-0.69, 9.43, 30.76], [-3.87, 9.84, 30.84], [-3.85, 9.78, 27.7], [-0.65, 9.39, 27.48], [1.82, 5.83, 36.94], [-1.35, 6.28, 37.37], [-1.34, 6.28, 34.01], [1.82, 5.83, 33.86], [1.83, 5.78, 30.82], [-1.34, 6.29, 30.66], [-1.45, 6.14, 27.07], [1.86, 5.8, 27.73], [-3.25, 13.0, 36.94], [1.18, 2.7, 37.37], [1.19, 2.7, 34.01], [-3.24, 12.99, 33.86], [-3.24, 12.98, 30.77], [1.18, 2.66, 30.62], [1.06, 2.83, 26.87], [-3.29, 13.03, 27.62], [-4.51, 6.73, 36.94], [-0.08, 12.55, 37.37], [-0.08, 12.54, 34.01], [-4.51, 6.72, 33.86], [-4.53, 6.7, 30.82], [-0.09, 12.54, 30.63], [-0.06, 12.51, 26.72], [-4.56, 6.67, 27.74], [-1.98, 3.15, 36.94], [2.45, 8.97, 37.37], [2.45, 8.96, 34.01], [-1.98, 3.14, 33.86], [-1.97, 3.15, 30.84], [2.45, 8.93, 30.66], [2.52, 8.86, 26.83], [-2.02, 3.12, 27.75], [-7.05, 10.31, 36.94], [4.98, 5.39, 37.37], [4.98, 5.38, 34.01], [-7.04, 10.3, 33.86], [-7.03, 10.27, 30.75], [5.0, 5.38, 30.75], [5.04, 5.42, 27.56], [-7.03, 10.24, 27.47]], "largest_force_eV_per_A": 0.046}, "run_times": ["structure search with the learned potential PET-MAD and D3 (168 atoms): 241 s on 16 vCPUs (AMD EPYC).", "r²SCAN+rVV10 potentials and edges of a bulk crystal in our DFT code (2 atoms): 4 s on 16 vCPUs (AMD EPYC).", "HSE06 band edges of a bulk crystal in our DFT code (2 atoms): 9 s on 16 vCPUs (Intel Xeon).", "r²SCAN+rVV10 relaxation of a slab in our DFT code, 3 runs (48 to 168 atoms): 54 to 582 s each on 16 vCPUs (Intel Xeon).", "r²SCAN+rVV10 single point of a slab in our DFT code (168 atoms): 440 s on 60 vCPUs (Intel Xeon).", "r²SCAN+rVV10 single point of a slab in our DFT code, 2 runs (48 to 120 atoms): 132 to 202 s each on 16 vCPUs (Intel Xeon)."]}